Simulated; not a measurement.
{"formula": "Fr2AuOH", "space_group": "P2_1/m", "property": "Bader charges", "method": {"name": "r²SCAN+rVV10, with Bader's analysis of the density", "program": "our DFT code", "known_error": "In our tests on over 100 crystals, our DFT code's and VASP's mean charges of an element differed by 0.01 e in the median, and by about 0.3 e at most, in perchlorates, where our DFT code's match a calculation with all the electrons."}, "notes": ["A Bader charge is not an oxidation state: in a salt it's usually smaller, and in an alloy it also counts how the atoms share the space.", "Our own script averages the atoms' charges, and gives any maximum of the density on a bond between two like atoms of a non-metal or metalloid to those atoms.", "The values leave out spin–orbit coupling.", "The remaining notes are on the crystal's structure and ground state.", "Nearly all the compounds of Fr from which the hull is built are copies of like elements' compounds, so a missing competing phase is likelier than usual.", "In our tests on compounds of Rh, Ir, Pd, Pt or Au with oxygen or a halogen, the gap in r²SCAN+rVV10 was typically 30 to 50% narrower than HSE06's, which may itself be too wide."], "values": {"mean_charges_e": {"Fr": 0.82, "Au": -0.79, "O": -1.34, "H": 0.49}, "mean_basin_volumes_Å3": {"Fr": 41.3, "Au": 43.8, "O": 19.4, "H": 3.9}}, "structure": {"cell": {"a": 7.129, "b": 4.599, "c": 9.649, "beta": 108.63}, "sites": [["Fr", "2e", 0.1988, 0.25, 0.3865], ["Fr", "2e", 0.2271, 0.25, 0.9589], ["Au", "2e", 0.6593, 0.25, 0.301], ["O", "2e", 0.8001, 0.25, 0.8296], ["H", "2e", 0.657, 0.25, 0.7893]], "relaxed_in": "r²SCAN+rVV10", "starting_structure": "a guess, made by putting other elements into another crystal's structure, with its cell estimated from like compounds, by learned potentials and a fit to DFT's volumes"}, "ground_state": {"method": "r²SCAN+rVV10", "program": "our DFT code", "energy_above_hull_meV_per_atom": 35, "magnetic_order": "none"}, "run_times": {"this_property": ["Our DFT code, r²SCAN+rVV10 single point with Bader charges (10 atoms, 140 k-points): 10 s on 16 vCPUs (AMD EPYC)."]}}